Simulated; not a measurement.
{"reaction": "Co(acac)2 + (CH3)2NNH2 → Co(CH3N(CH3)NH)(acac) + Hacac", "what": "Protolysis in the gas: the CH3N(CH3)NH of (CH3)2NNH2 takes the place of acac on Co, and that leaves with its H.", "abbreviations": {"Hacac": "acetylacetone (enol), C5H8O2", "acac": "acetylacetonate, C5H7O2"}, "about": "One reaction of two uncharged molecules in the gas. The first is a precursor for atomic layer or chemical vapour deposition, a fragment of one or the product of its earlier exchanges, and the other a co-reactant, etchant, by-product or radical that it may meet. Such reactions run where doses overlap, and are only analogues of those on a surface. The reaction was listed by rule, so the same pair may react faster in another way, and its molecules may never have been made. Each is taken as a monomer, though some, such as BH3 and many of Al's, dimerise. Formulas show which atoms are joined, and no multiple bonds.", "method": {"program": "PySCF 2.15.1, in Gaussian basis sets with density fitting. Elements beyond Kr have scalar-relativistic core potentials, and lighter ones no relativity.", "search": "The learned potential OrbMol-v2 searched each molecule's shapes, conformers and spins. It sought the path from random guesses with the bonds half made, and by drawing the free molecules together, and followed each saddle down on both sides. Isomers of one complex are taken to interconvert freely.", "structures": "The lowest few forms of each molecule and the lowest path's saddles were relaxed in ωB97X-D3(BJ), in def2-TZVP with def2-SVP on C and H. So were that path's intermediates, and the reactants' complex and the deepest one where the potential binds them by over 34 kJ/mol, in one whole spin. That functional also gave the harmonic vibrations (by finite differences), the dipoles, the Mayer bond orders and the Hirshfeld charges, whose free atoms are spherical, spin-restricted Hartree–Fock ones.", "energies": "Single points on those structures in def2-TZVPD, with no counterpoise correction. ωB97M-V is the main method, and each molecule has the spin that is lowest in it. Open shells are unrestricted, and so is a singlet saddle, pair's complex or molecule with a partly filled d shell, where ωB97X-D3(BJ) finds that lower. Those states were tested for stability only in that functional, from which the others start. The d⁰ molecules of Cr, Ru and Os were tested too, unless a doubt says otherwise, but are taken as open shells only where all four functionals prefer that by 8 kJ/mol or more, since exact exchange favours it. Other singlet molecules are restricted and untested. r²SCAN has no exact exchange, and usually puts barriers too low. Spin–orbit coupling is left out, but for the levels of free O, OH and halogen atoms, which are from separate first-order PBE0 runs in our DFT code.", "thermal_terms": "Ideal gases at 1 bar, of rigid rotors with unscaled harmonic vibrations, each in one conformer. The entropy of modes under about 100 cm⁻¹ is damped by Grimme's formula. All the methods share these terms.", "rates": "Transition-state theory from the free reactants over each saddle, with Eckart's tunnelling. That is in series with their meeting, as hard spheres 5 Å across, and with the products' parting, by detailed balance with such a meeting (or for a single product, with its falling apart at kT/h). They're forward rates, in the limit of high pressure, with any complex in a steady state. An error of 10 kJ/mol changes one eightfold at 300 °C. The shared entropies' error can be tenfold too, and isn't in the spread."}, "known_errors": ["Against measurements on small molecules, ωB97M-V missed three of our five marks. Its reaction enthalpies are off by 7 kJ/mol on average (8%) in 27 cases with no transition metal, which passed, and by 20 (24%) in 14 with one, which missed. Its 16 rates of abstraction are off threefold on average, which passed. Its 12 other rates are off twentyfold, and their changes between like cases by 106%, which missed. The worst are its only two of transition metals: Ti(NMe2)4 with NH3 is ten million times too slow, for no known reason, and Fe(CO)4 with H2, which changes spin, 20,000 times too fast. Its 20 activation energies are off by 7 kJ/mol (42%), which missed. In that order CCSD(T), which lacks that Ti case, is off by 6%, 16%, elevenfold, eightfold and 21%. Four more cases have no calculated rate. Nearly all the rates are of silanes and germanes, and none is of Mo, W, Ru, Rh or Ir, nor of an exchange between centres, a silylation, an addition to an oxo or a transfer of O.", "In 47 random cases with a rate, most of them small, a separate search from other random starts gave one over ten times higher in 1 (2%), by 300,000 times, and over ten times lower in 2.", "DFT refines only the potential's lowest saddle for a stage, unless that fails. "], "molecules": {"Co(acac)2": {"spin": "quartet", "reacting_bonds": ["Co–O 1.95 Å, order 0.48; summed over that group's 2 donor atoms, 0.97"], "charges_e": ["Co +0.43"], "dipole_D": 0.01, "symmetry_number": 4}, "(CH3)2NNH2": {"spin": "singlet", "reacting_bonds": ["H–N 1.01 Å, order 0.99"], "dipole_D": 1.7, "symmetry_number": 1}, "Co(CH3N(CH3)NH)(acac)": {"spin": "quartet", "other_spins_over_it_kJ_mol": {"doublet": {"ωB97M-V": 1.7, "PW6B95-D3(BJ)": -1.5, "PBE0-D3(BJ)": 7.1, "r²SCAN-D4": -24.7}}, "reacting_bonds": ["Co–N 1.84 Å, order 0.79; summed over that group's 2 donor atoms, 1.11"], "charges_e": ["Co +0.36"], "dipole_D": 1.84, "symmetry_number": 1}, "Hacac": {"spin": "singlet", "reacting_bonds": ["H–O 1.01 Å, order 0.86"], "dipole_D": 3.23, "symmetry_number": 1}}, "reaction_enthalpy_at_298_K_kJ_mol": {"ωB97M-V": 132.6, "PW6B95-D3(BJ)": 132.2, "PBE0-D3(BJ)": 128.9, "r²SCAN-D4": 121.2, "range": "11.4 kJ/mol, 9% of their mean size", "signs": "agree"}, "of_which_zero_point_kJ_mol": -4.3, "reaction_entropy_at_298_K_J_mol_K": 28.0, "ωB97M-V_reaction_free_energy_at_1_bar_kJ_mol": {"100 °C": 122.2, "200 °C": 119.4, "300 °C": 116.6, "400 °C": 113.8}, "paths": [{"whole_spin": "quartet", "tries": 72, "path": "The lowest found. A lower one may exist.", "stages": [{"no_barrier": "On the potential the free products can fall together into the reactants' complex with no barrier. ωB97X-D3(BJ) single points at 19 places on that approach, from -25 to -184 kJ/mol over those molecules in their lowest spins, show none over 4 kJ/mol, though one between two of them wouldn't show, and that functional and basis tend to bind more than ωB97M-V does."}], "lowest_complexes_found": [{"what": "the reactants' complex", "enthalpy_over_the_free_reactants_at_298_K_kJ_mol": {"ωB97M-V": -61.0, "PW6B95-D3(BJ)": -52.4, "PBE0-D3(BJ)": -48.9, "r²SCAN-D4": -55.8, "range": "12.1 kJ/mol, 22% of their mean size", "signs": "agree"}, "entropy_at_298_K_J_mol_K": -175.1, "parting": ["Co–O 2.00 Å, order 0.47; summed over that group's 2 donor atoms, 0.88", "H–N 1.02 Å, order 0.97"], "forming": ["Co–N 2.14 Å, order 0.36", "H–O 2.27 Å, order 0.03"], "charge_on_the_first_reactants_atoms_e": -0.17, "spin_on_them": 2.94}]}], "rates": {"no_saddle": "The methods enter only by the reaction's free energy, so their agreement says nothing of the rate's error.", "°C": [100, 200, 300, 400], "log10_rate_constant_cm3_per_molecule_and_s": {"ωB97M-V": [-26.7, -22.7, -20.1, -18.3], "PW6B95-D3(BJ)": [-26.6, -22.7, -20.1, -18.2], "PBE0-D3(BJ)": [-26.2, -22.3, -19.8, -18.0], "r²SCAN-D4": [-25.1, -21.4, -19.1, -17.4], "range": [1.6, 1.3, 1.0, 0.9]}, "ωB97M-V_log10_chance_per_collision": [-17.2, -13.3, -10.7, -8.9], "ωB97M-V_limited_at_300_°C_by": "the products' parting, so this is only a ceiling, and the need to line up can make the real rate far lower"}, "doubts": ["Some of these results are doubtful; see the notes after them."], "notes_on_the_results": {"doubts": ["Co(CH3N(CH3)NH)(acac) is lower as a doublet in r²SCAN-D4 (25 kJ/mol), but every method's values are for the quartet."]}, "run_times": ["search over shapes, conformers and spins, with the learned potential OrbMol-v2, 2 runs (26 to 29 atoms): 114 to 167 s each on 16 vCPUs (AMD EPYC, Intel Xeon).", "ωB97X-D3(BJ) relaxations and vibrations, and single points in four functionals, in PySCF, 2 runs (26 to 29 atoms): 11,269 to 15,280 s each on 16 vCPUs (AMD EPYC, Intel Xeon).", "search over shapes, conformers and spins, with the learned potential OrbMol-v2, 2 runs (12 to 15 atoms): 20 to 67 s each on 4 vCPUs (AMD EPYC, Intel Xeon).", "ωB97X-D3(BJ) relaxations and vibrations, and single points in four functionals, in PySCF (12 atoms): 291 s on 4 vCPUs (AMD EPYC).", "ωB97X-D3(BJ) relaxations and vibrations, and single points in four functionals, in PySCF (15 atoms): 399 s on 8 vCPUs (AMD EPYC).", "search for a reaction's path, with the learned potential OrbMol-v2 (41 atoms): 2,809 s on 16 vCPUs (AMD EPYC).", "ωB97X-D3(BJ) single points along a path, in PySCF (41 atoms): 15,786 s on 32 vCPUs (AMD EPYC).", "ωB97X-D3(BJ) relaxation of a complex, its vibrations, and single points in four functionals, in PySCF (41 atoms): 30,322 s on 32 vCPUs (AMD EPYC)."]}